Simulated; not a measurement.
{"series": "Paramagnetic pairs with O on a site of N in wurtzite AlN, at the charge +1", "what_changes": "its partner (a small v is a vacancy)", "about": "These values are gathered from the members' own records, and the series may have further members that aren't given here. A pair of members is compared in the methods that have both. The methods disagree on it if two put it in opposite orders, each by more than any stated margin, and it's otherwise too close to tell if one is within that margin. Signs are counted likewise. A percentage is null where the mean size is within the margin. Agreement between methods doesn't show that they're right.", "quantities": [{"quantity": "the principal hyperfine coupling of ²⁷Al, for the shell and along the axis where it's largest in HSE06, in MHz", "methods_and_checks": ["These are calculated by DFT in VASP, in HSE06, a dielectric-dependent PBE0, r²SCAN and PBEsol, all at HSE06's static structure, with no spin–orbit coupling. Even in the hybrids, a small isotropic part can be off by tens of per cent or more for that reason, as each record's tests on radicals show. Each cell has one k-point. For the same spin density a coupling goes as 1/S. Against measured couplings, HSE06's median error in size was 7% for nuclei other than transition-metal guests' own, which passed our check, and 39% for those, which missed it: d³ and d⁵ ions were too small, and the d⁷ and d⁸ ions of Co, Ni and Cu too large."], "members": [{"member": "C_N, S = 1/2", "HSE06": 87.2, "DD-PBE0": 87.2, "r²SCAN": 84.6, "PBEsol": 72.1}, {"member": "Ca_Al, S = 1/2", "HSE06": -29.4, "DD-PBE0": -29.3, "r²SCAN": -27.7, "PBEsol": -19.8}, {"member": "Ge_Al, S = 1/2", "note": "never the lowest charge. In PBEsol this coupling differs between the one k-point and a mesh by 14% of the larger.", "HSE06": 24.2, "DD-PBE0": 24.5, "r²SCAN": 25.2, "PBEsol": 27.5}, {"member": "H_i, S = 1/2", "note": "never the lowest charge. In PBEsol this coupling differs between the one k-point and a mesh by 11% of the larger.", "HSE06": 33.3, "DD-PBE0": 33.8, "r²SCAN": 36.1, "PBEsol": 36.8}, {"member": "Hf_Al, S = 1/2", "HSE06": 113.0, "DD-PBE0": 114.0, "r²SCAN": 119.0, "PBEsol": 124.0}, {"member": "Li_Al, S = 1", "note": "another state is close", "HSE06": -14.0, "DD-PBE0": -13.9, "r²SCAN": -13.5, "PBEsol": -10.5}, {"member": "Mg_Al, S = 1/2", "note": "In PBEsol this coupling differs between the one k-point and a mesh by 11% of the larger.", "HSE06": -28.5, "DD-PBE0": -28.3, "r²SCAN": -22.4, "PBEsol": -14.0}, {"member": "O_N, S = 1/2", "note": "never the lowest charge", "HSE06": 475.0, "DD-PBE0": 475.0, "r²SCAN": 460.0, "PBEsol": 451.0}, {"member": "S_N, S = 1/2", "note": "never the lowest charge", "HSE06": 473.0, "DD-PBE0": 473.0, "r²SCAN": 467.0, "PBEsol": 442.0}, {"member": "Si_Al, S = 1/2", "note": "never the lowest charge. In PBEsol this coupling differs between the one k-point and a mesh by 10% of the larger.", "HSE06": 33.7, "DD-PBE0": 34.0, "r²SCAN": 35.3, "PBEsol": 38.4}, {"member": "Ti_Al, S = 1/2", "note": "the PAW file's error in its metal's a is large", "HSE06": 21.5, "DD-PBE0": 21.9, "r²SCAN": 24.7, "PBEsol": 27.1}, {"member": "Zn_Al, S = 1/2", "note": "In PBEsol this coupling differs between the one k-point and a mesh by 11% of the larger.", "HSE06": -23.9, "DD-PBE0": -23.6, "r²SCAN": -19.0, "PBEsol": -12.1}, {"member": "Zr_Al, S = 1/2", "note": "a small coupling of Zr is rough; the PAW file's error in its metal's a is large", "HSE06": 22.3, "DD-PBE0": 22.6, "r²SCAN": 24.1, "PBEsol": 25.9}, {"member": "v_Al, S = 3/2", "note": "another state is close", "HSE06": -10.3, "DD-PBE0": -10.2, "r²SCAN": -10.3, "PBEsol": -8.73}, {"member": "v_N, S = 1/2", "HSE06": 451.0, "DD-PBE0": 451.0, "r²SCAN": 459.0, "PBEsol": 432.0}], "agreement": {"margin": 1.0, "all methods": {"on_each_member's_sign": {"agree": 15, "disagree": 0}, "on_each_pair's_order": {"agree": 99, "disagree": 1, "too_close_to_tell": 5}}, "DD-PBE0 against HSE06": {"on_each_member's_sign": {"agree": 15, "disagree": 0}, "on_each_pair's_order": {"agree": 102, "disagree": 0, "too_close_to_tell": 3}, "mean_difference": 0.24, "mean_absolute_difference_as_percent_of_the_mean_size": 0.2, "mean_absolute_difference_in_changes_between_members_as_percent_of_their_mean_size": 0.1}, "r²SCAN against HSE06": {"on_each_member's_sign": {"agree": 15, "disagree": 0}, "on_each_pair's_order": {"agree": 99, "disagree": 1, "too_close_to_tell": 5}, "mean_difference": 0.933, "mean_absolute_difference_as_percent_of_the_mean_size": 3.3, "mean_absolute_difference_in_changes_between_members_as_percent_of_their_mean_size": 3.2}, "PBEsol against HSE06": {"on_each_member's_sign": {"agree": 15, "disagree": 0}, "on_each_pair's_order": {"agree": 101, "disagree": 0, "too_close_to_tell": 4}, "mean_difference": -1.1, "mean_absolute_difference_as_percent_of_the_mean_size": 8.8, "mean_absolute_difference_in_changes_between_members_as_percent_of_their_mean_size": 8.2}}}, {"quantity": "the principal hyperfine coupling of ¹⁴N, for the shell and along the axis where it's largest in HSE06, in MHz", "methods_and_checks": ["These are calculated by DFT in VASP, in HSE06, a dielectric-dependent PBE0, r²SCAN and PBEsol, all at HSE06's static structure, with no spin–orbit coupling. Even in the hybrids, a small isotropic part can be off by tens of per cent or more for that reason, as each record's tests on radicals show. Each cell has one k-point. For the same spin density a coupling goes as 1/S. Against measured couplings, HSE06's median error in size was 7% for nuclei other than transition-metal guests' own, which passed our check, and 39% for those, which missed it: d³ and d⁵ ions were too small, and the d⁷ and d⁸ ions of Co, Ni and Cu too large."], "members": [{"member": "C_N, S = 1/2", "HSE06": 14.5, "DD-PBE0": 14.4, "r²SCAN": 16.4, "PBEsol": 13.3}, {"member": "Ca_Al, S = 1/2", "HSE06": 94.8, "DD-PBE0": 94.0, "r²SCAN": 110.0, "PBEsol": 64.8}, {"member": "Ge_Al, S = 1/2", "note": "never the lowest charge", "HSE06": 40.4, "DD-PBE0": 40.5, "r²SCAN": 44.3, "PBEsol": 39.1}, {"member": "H_i, S = 1/2", "note": "never the lowest charge", "HSE06": 24.7, "DD-PBE0": 24.6, "r²SCAN": 27.2, "PBEsol": 22.2}, {"member": "Hf_Al, S = 1/2", "note": "In PBEsol this coupling differs between the one k-point and a mesh by 11% of the larger.", "HSE06": 33.7, "DD-PBE0": 33.9, "r²SCAN": 36.4, "PBEsol": 35.1}, {"member": "Li_Al, S = 1", "note": "another state is close", "HSE06": 44.1, "DD-PBE0": 43.7, "r²SCAN": 51.7, "PBEsol": 31.3}, {"member": "Mg_Al, S = 1/2", "note": "In PBEsol this coupling differs between the one k-point and a mesh by 12% of the larger.", "HSE06": 74.6, "DD-PBE0": 73.7, "r²SCAN": 71.8, "PBEsol": 38.9}, {"member": "O_N, S = 1/2", "note": "never the lowest charge", "HSE06": 43.5, "DD-PBE0": 43.5, "r²SCAN": 46.2, "PBEsol": 41.2}, {"member": "S_N, S = 1/2", "note": "never the lowest charge", "HSE06": 34.8, "DD-PBE0": 34.8, "r²SCAN": 37.3, "PBEsol": 33.7}, {"member": "Si_Al, S = 1/2", "note": "never the lowest charge", "HSE06": 36.3, "DD-PBE0": 36.3, "r²SCAN": 39.3, "PBEsol": 35.1}, {"member": "Ti_Al, S = 1/2", "note": "the PAW file's error in its metal's a is large", "HSE06": -4.74, "DD-PBE0": -4.71, "r²SCAN": -3.08, "PBEsol": -5.19}, {"member": "Zn_Al, S = 1/2", "note": "In PBEsol this coupling differs between the one k-point and a mesh by 12% of the larger.", "HSE06": 65.6, "DD-PBE0": 64.6, "r²SCAN": 64.9, "PBEsol": 36.2}, {"member": "Zr_Al, S = 1/2", "note": "a small coupling of Zr is rough; the PAW file's error in its metal's a is large", "HSE06": -4.64, "DD-PBE0": -4.56, "r²SCAN": -2.14, "PBEsol": -4.43}, {"member": "v_Al, S = 3/2", "note": "another state is close", "HSE06": 33.9, "DD-PBE0": 33.7, "r²SCAN": 41.4, "PBEsol": 28.4}, {"member": "v_N, S = 1/2", "HSE06": 15.1, "DD-PBE0": 15.1, "r²SCAN": 16.9, "PBEsol": 13.7}], "agreement": {"margin": 1.0, "all methods": {"on_each_member's_sign": {"agree": 15, "disagree": 0}, "on_each_pair's_order": {"agree": 89, "disagree": 12, "too_close_to_tell": 4}}, "DD-PBE0 against HSE06": {"on_each_member's_sign": {"agree": 15, "disagree": 0}, "on_each_pair's_order": {"agree": 99, "disagree": 0, "too_close_to_tell": 6}, "mean_difference": -0.206, "mean_absolute_difference_as_percent_of_the_mean_size": 0.7, "mean_absolute_difference_in_changes_between_members_as_percent_of_their_mean_size": 1.3}, "r²SCAN against HSE06": {"on_each_member's_sign": {"agree": 15, "disagree": 0}, "on_each_pair's_order": {"agree": 98, "disagree": 1, "too_close_to_tell": 6}, "mean_difference": 3.46, "mean_absolute_difference_as_percent_of_the_mean_size": 10.4, "mean_absolute_difference_in_changes_between_members_as_percent_of_their_mean_size": 13.4}, "PBEsol against HSE06": {"on_each_member's_sign": {"agree": 15, "disagree": 0}, "on_each_pair's_order": {"agree": 90, "disagree": 8, "too_close_to_tell": 7}, "mean_difference": -8.22, "mean_absolute_difference_as_percent_of_the_mean_size": 22.4, "mean_absolute_difference_in_changes_between_members_as_percent_of_their_mean_size": 40.2}}}]}